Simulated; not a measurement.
{"material": "Fd-3m Ge(100) on I4/mmm Na₄OI₂(001)", "family": "junctions of semiconductors and insulators", "design": {"substrate": "Na4OI2", "film": "Ge", "fit": 1}, "method": "One abrupt interface between two stoichiometric slabs in vacuum, at 0 K, with the film strained to the substrate. Indices are on the axes of each space group's standard setting. Each crystal was relaxed beforehand in r²SCAN+rVV10 in VASP. The learned potential PET-MAD ranked its faces and endings, and with D3 chose the arrangement, and but for magnetic metals and some other magnets set the film's thinning and inner displacements and each slab's far face, which DFT holds as they are. r²SCAN+rVV10 in our DFT code (PAW, 480 eV, dipole correction) relaxed up to 6 Å on each side of the interface, and the same atoms of each slab alone, for up to three pairs of endings. The values are those of the pair with the highest work of separation less the cost of its two cuts, which is the potential's less what the bare slabs gain in DFT. Band edges are those of the unstrained bulk crystals in HSE06, plus any spin–orbit shift from r²SCAN in VASP, lined up by the atoms' potentials in each slab's middle, and followed to the interface along any field there.", "check_against_measurements": {"summary": "The valence offsets were compared with published measurements on 103 pairs, whatever face was measured, and the conduction offsets on 40, many of them derived from measured gaps. They were 0.91 and 0.93 eV off (root mean square). Half of the valence offsets were within 0.38 eV, but 19 missed by over 1 eV, and the worst by 3.9 eV. Sorted afterwards, those with a face that is said to be made neutral by a partly filled plane, or with a warning of a field, did no better than predicting no change, and those with a gap of over 6 eV were about 1.2 eV off. The work and the dipole are unchecked. About a fifth of the library was added after this comparison: most of its magnets, ordered alloys and semimetals, every crystal of over 24 atoms, and those with Pr, Nd or a noble gas.", "properties": {"valence offset": {"bar": "missed, with a mean error in a change of 0.92 eV, against a bar of 0.35 and 1.76 for predicting no change", "least_change_taken_as_resolved": "0.95 eV"}, "conduction offset": {"bar": "missed, with a mean error in a change of 0.70 eV, against a bar of 0.35 and 1.42 for predicting no change", "least_change_taken_as_resolved": "0.95 eV"}}}, "known_limit": "Our DFT code often warns that a k-mesh, which is shifted off Γ, lacks the crystal's symmetry. For 107 bulk crystals with that warning, the HSE06 gaps were within 0.1 eV of VASP's. Its effect on the slabs is untested.", "warnings": ["Nothing tests how far the two crystals would react in time, or whether this interface could be grown. Other faces, endings or oxygen contents can give very different values."], "substrate": {"formula": "Na4OI2", "space_group": "I4/mmm", "lattice_lengths_A": [4.601, 4.601, 15.753], "face": "(001)", "cells_in_the_ending": 1, "outer_planes_before_relaxing": "NaI, Na₂O at 2.4 Å", "on_the_relaxed_bare_face": "each element's outermost atom lies at a depth of 0.0 Å for I, 0.2 Å for Na and 2.4 Å for O", "hse06_gap_eV": 3.72, "r2scan_rvv10_gap_without_spin_orbit_coupling_eV": 3.06, "spin_orbit_coupling_included": true, "bare_ionisation_energy_eV": 5.36, "bare_electron_affinity_eV": 1.63}, "film": {"formula": "Ge", "space_group": "Fd-3m", "lattice_lengths_A": [5.658, 5.658, 5.658], "face": "(100)", "cells_in_the_ending": 1, "outer_planes_before_relaxing": "Ge, Ge at 1.4 Å, Ge at 2.8 Å", "note": "The lattice lengths are the unstrained crystal's, and the bare levels the strained film's.", "hse06_gap_eV": 0.67, "r2scan_rvv10_gap_without_spin_orbit_coupling_eV": 0.44, "spin_orbit_coupling_included": true, "bare_ionisation_energy_eV": 4.53, "bare_electron_affinity_eV": 3.86}, "fit": "5 cells of Ge(100) on 4 of Na₄OI₂(001), with [031] along [010], in 84.7 Å² and 174 atoms; the film is strained by +2.9% and +2.9% in the plane and −2.6% along its normal", "values": {"valence_offset_eV": 1.77, "conduction_offset_eV": -1.29, "work_of_separation_J_per_m2": 0.34, "shortest_distance_across_A": 2.93, "interface_dipole_eV": 0.94, "alignment": "straddling (type I), with the lower conduction edge in Ge and the higher valence edge in Ge"}, "standard_errors": {}, "definitions": {"valence_offset_eV": "The film's valence edge less the substrate's.", "conduction_offset_eV": "The film's conduction edge less the substrate's.", "work_of_separation_J_per_m2": "The energy to part the interface into two relaxed slabs, with the film still strained.", "shortest_distance_across_A": "The shortest distance between an atom of the substrate and one of the film.", "interface_dipole_eV": "How far joining raises the film's levels against the substrate's, from where a common vacuum level puts them."}, "search": ["the learned potential PET-MAD, with D3's dispersion, relaxed 32 placings, and has a work of separation of 0.35 J/m² for this one", "Na₄OI₂ ends, before relaxing and in one cell of its face, in NaI, Na₂O at 2.4 Å", "Ge ends, before relaxing and in one cell of its face, in Ge, Ge at 1.4 Å, Ge at 2.8 Å", "the far face of Ge, away from the interface, is capped with hydrogen, which the count of atoms includes"], "other_endings": [], "bonding": "shortest distance across 2.93 Å (Ge–Na, the film's atom first); contacts within 1.17 times their covalent radii and 0.7 Å of both atoms' shortest: Ge–Na 3.5 per nm² at 2.93–3.22 Å", "structure": {"cell_A": [[9.203, 0.0, 0.0], [0.0, 9.203, 0.0], [0.0, 0.0, 60.48]], "symbols": "I Na Na Na O Na I I Na Na Na O Na I I Na Na Na O Na I I Na Na Na O Na I I Na Na Na O Na I I Na Na Na O Na I I Na Na Na O Na I I Na Na Na O Na I I Na Na Na O Na I I Na Na Na O Na I I Na Na Na O Na I I Na Na Na O Na I Ge Ge Ge Ge Ge Ge Ge Ge Ge Ge Ge Ge Ge Ge Ge Ge H H Ge Ge Ge Ge Ge Ge Ge Ge Ge Ge Ge Ge Ge Ge Ge Ge H H Ge Ge Ge Ge Ge Ge Ge Ge Ge Ge Ge Ge Ge Ge Ge Ge H H Ge Ge Ge Ge Ge Ge Ge Ge Ge Ge Ge Ge Ge Ge Ge Ge H H Ge Ge Ge Ge Ge Ge Ge Ge Ge Ge Ge Ge Ge Ge Ge Ge H H", "substrate_atoms": 84, "positions_from_the_learned_potential_A": [[2.3, 2.3, 7.77], [0.0, 9.2, 7.97], [2.31, 0.0, 10.19], [9.2, 2.3, 10.2], [0.0, 0.0, 10.2], [0.0, 0.0, 12.45], [2.3, 2.3, 12.6], [0.0, 0.0, 15.66], [2.3, 2.3, 15.81], [0.0, 2.3, 18.07], [2.3, 0.0, 18.07], [2.3, 2.3, 18.07], [2.3, 2.3, 20.32], [0.0, 0.0, 20.47], [2.3, 2.3, 23.54], [0.0, 0.0, 23.69], [2.3, 0.01, 25.99], [0.01, 2.3, 25.95], [0.01, 9.2, 25.94], [4.61, 4.61, 28.19], [2.31, 2.25, 28.45], [2.3, 6.9, 7.77], [0.0, 4.6, 7.97], [2.31, 4.61, 10.19], [9.2, 6.9, 10.2], [0.0, 4.6, 10.2], [0.0, 4.6, 12.45], [2.3, 6.9, 12.6], [0.0, 4.6, 15.66], [2.3, 6.9, 15.81], [0.0, 6.9, 18.07], [2.3, 4.6, 18.07], [2.3, 6.9, 18.07], [2.3, 6.9, 20.32], [0.0, 4.6, 20.47], [2.3, 6.9, 23.54], [0.0, 4.6, 23.69], [2.3, 4.59, 25.93], [9.18, 6.9, 25.93], [0.03, 4.6, 25.92], [4.69, 9.2, 28.22], [2.38, 6.91, 28.54], [6.9, 2.3, 7.77], [4.6, 9.2, 7.97], [6.91, 0.0, 10.19], [4.6, 2.3, 10.2], [4.61, 0.0, 10.2], [4.6, 0.0, 12.45], [6.9, 2.3, 12.6], [4.6, 0.0, 15.66], [6.9, 2.3, 15.81], [4.6, 2.3, 18.07], [6.9, 0.0, 18.07], [6.9, 2.3, 18.07], [6.9, 2.3, 20.32], [4.6, 0.0, 20.47], [6.9, 2.3, 23.54], [4.6, 0.0, 23.69], [6.9, 9.2, 25.93], [4.59, 2.3, 25.95], [4.59, 0.0, 25.94], [0.01, 4.59, 28.17], [6.84, 2.38, 28.2], [6.9, 6.9, 7.77], [4.6, 4.6, 7.97], [6.91, 4.61, 10.19], [4.6, 6.9, 10.2], [4.61, 4.6, 10.2], [4.6, 4.6, 12.45], [6.9, 6.9, 12.6], [4.6, 4.6, 15.66], [6.9, 6.9, 15.81], [4.6, 6.9, 18.07], [6.9, 4.6, 18.07], [6.9, 6.9, 18.07], [6.9, 6.9, 20.32], [4.6, 4.6, 20.47], [6.9, 6.9, 23.54], [4.6, 4.6, 23.69], [6.9, 4.6, 25.92], [4.59, 6.91, 25.95], [4.57, 4.6, 25.93], [9.13, 9.17, 28.21], [6.9, 6.85, 28.12], [3.88, 2.61, 51.76], [2.94, 4.44, 50.42], [1.1, 3.53, 49.05], [2.02, 1.69, 47.66], [3.86, 2.61, 46.28], [4.78, 0.77, 44.9], [2.94, 9.05, 43.53], [2.02, 1.69, 42.15], [3.86, 2.61, 40.77], [2.94, 4.45, 39.4], [1.1, 3.53, 38.02], [2.02, 1.69, 36.64], [3.87, 2.61, 35.21], [2.95, 4.42, 33.76], [0.95, 3.57, 32.5], [1.13, 1.27, 31.57], [2.81, 2.08, 52.71], [4.96, 3.15, 52.68], [5.72, 8.13, 51.76], [4.78, 0.76, 50.42], [2.94, 9.05, 49.05], [3.86, 7.21, 47.66], [5.7, 8.13, 46.28], [6.62, 6.29, 44.9], [4.78, 5.37, 43.53], [3.86, 7.21, 42.15], [5.7, 8.13, 40.77], [4.78, 0.77, 39.4], [2.94, 9.05, 38.02], [3.86, 7.21, 36.64], [5.67, 8.19, 35.25], [4.78, 0.81, 33.76], [2.9, 8.94, 32.46], [4.4, 7.59, 31.0], [4.65, 7.6, 52.71], [6.8, 8.67, 52.68], [0.19, 0.77, 51.76], [8.47, 2.6, 50.42], [6.62, 1.69, 49.05], [7.54, 9.05, 47.66], [0.18, 0.77, 46.28], [1.1, 8.13, 44.9], [8.46, 7.21, 43.53], [7.54, 9.05, 42.15], [0.18, 0.77, 40.77], [8.46, 2.61, 39.4], [6.62, 1.69, 38.02], [7.54, 9.05, 36.64], [0.21, 0.69, 35.29], [8.47, 2.59, 34.04], [6.77, 1.7, 32.48], [8.1, 0.11, 31.0], [8.33, 0.24, 52.71], [1.28, 1.31, 52.68], [2.04, 6.29, 51.76], [1.1, 8.13, 50.42], [8.46, 7.21, 49.05], [0.18, 5.37, 47.66], [2.02, 6.29, 46.28], [2.94, 4.45, 44.9], [1.1, 3.53, 43.53], [0.18, 5.37, 42.15], [2.02, 6.29, 40.77], [1.1, 8.13, 39.4], [8.46, 7.21, 38.02], [0.18, 5.37, 36.64], [2.07, 6.21, 35.26], [1.11, 8.01, 33.9], [8.47, 7.23, 32.41], [8.83, 5.13, 31.0], [0.97, 5.76, 52.71], [3.12, 6.83, 52.68], [7.56, 4.45, 51.76], [6.63, 6.29, 50.42], [4.78, 5.37, 49.05], [5.7, 3.53, 47.66], [7.54, 4.45, 46.28], [8.46, 2.61, 44.9], [6.62, 1.69, 43.53], [5.7, 3.53, 42.15], [7.54, 4.45, 40.77], [6.62, 6.29, 39.4], [4.78, 5.37, 38.02], [5.7, 3.53, 36.64], [7.52, 4.5, 35.28], [6.61, 6.38, 33.85], [4.76, 5.5, 32.36], [6.61, 4.01, 31.56], [6.49, 3.92, 52.71], [8.64, 4.99, 52.68]], "relaxed_positions_A": [[2.3, 2.3, 7.77], [0.0, 9.2, 7.97], [2.31, 0.0, 10.19], [9.2, 2.3, 10.2], [0.0, 0.0, 10.2], [0.0, 0.0, 12.45], [2.3, 2.3, 12.6], [0.0, 0.0, 15.66], [2.3, 2.3, 15.81], [0.0, 2.3, 18.07], [2.3, 0.0, 18.07], [2.3, 2.3, 18.07], [2.3, 2.3, 20.32], [0.0, 0.0, 20.47], [2.3, 2.3, 23.54], [0.0, 0.0, 23.69], [2.3, 0.01, 26.0], [-0.0, 2.3, 25.97], [0.02, 9.2, 25.95], [4.59, 4.61, 28.2], [2.26, 2.21, 28.65], [2.3, 6.9, 7.77], [0.0, 4.6, 7.97], [2.31, 4.61, 10.19], [9.2, 6.9, 10.2], [0.0, 4.6, 10.2], [0.0, 4.6, 12.45], [2.3, 6.9, 12.6], [0.0, 4.6, 15.66], [2.3, 6.9, 15.81], [0.0, 6.9, 18.07], [2.3, 4.6, 18.07], [2.3, 6.9, 18.07], [2.3, 6.9, 20.32], [0.0, 4.6, 20.47], [2.3, 6.9, 23.54], [0.0, 4.6, 23.69], [2.3, 4.6, 25.93], [9.17, 6.9, 25.93], [0.03, 4.6, 25.94], [4.71, 9.21, 28.22], [2.42, 6.91, 28.68], [6.9, 2.3, 7.77], [4.6, 9.2, 7.97], [6.91, 0.0, 10.19], [4.6, 2.3, 10.2], [4.61, 0.0, 10.2], [4.6, 0.0, 12.45], [6.9, 2.3, 12.6], [4.6, 0.0, 15.66], [6.9, 2.3, 15.81], [4.6, 2.3, 18.07], [6.9, 0.0, 18.07], [6.9, 2.3, 18.07], [6.9, 2.3, 20.32], [4.6, 0.0, 20.47], [6.9, 2.3, 23.54], [4.6, 0.0, 23.69], [6.89, 9.2, 25.94], [4.6, 2.3, 25.95], [4.58, 0.01, 25.95], [-0.0, 4.6, 28.19], [6.82, 2.4, 28.29], [6.9, 6.9, 7.77], [4.6, 4.6, 7.97], [6.91, 4.61, 10.19], [4.6, 6.9, 10.2], [4.61, 4.6, 10.2], [4.6, 4.6, 12.45], [6.9, 6.9, 12.6], [4.6, 4.6, 15.66], [6.9, 6.9, 15.81], [4.6, 6.9, 18.07], [6.9, 4.6, 18.07], [6.9, 6.9, 18.07], [6.9, 6.9, 20.32], [4.6, 4.6, 20.47], [6.9, 6.9, 23.54], [4.6, 4.6, 23.69], [6.89, 4.6, 25.95], [4.59, 6.91, 25.96], [4.55, 4.6, 25.94], [9.13, 9.17, 28.2], [6.89, 6.86, 28.15], [3.88, 2.61, 51.75], [2.95, 4.45, 50.41], [1.11, 3.53, 49.04], [2.03, 1.69, 47.65], [3.87, 2.61, 46.27], [4.79, 0.77, 44.89], [2.95, 9.05, 43.52], [2.03, 1.69, 42.14], [3.87, 2.61, 40.76], [2.95, 4.45, 39.39], [1.11, 3.53, 38.01], [2.03, 1.69, 36.63], [3.88, 2.62, 35.19], [2.96, 4.43, 33.75], [0.96, 3.6, 32.5], [1.16, 1.3, 31.56], [2.82, 2.08, 52.7], [4.97, 3.15, 52.67], [5.72, 8.13, 51.75], [4.79, 0.76, 50.41], [2.95, 9.05, 49.04], [3.87, 7.21, 47.65], [5.71, 8.13, 46.27], [6.63, 6.29, 44.89], [4.79, 5.37, 43.52], [3.87, 7.21, 42.14], [5.71, 8.13, 40.76], [4.79, 0.77, 39.39], [2.95, 9.05, 38.01], [3.87, 7.21, 36.63], [5.67, 8.18, 35.25], [4.79, 0.79, 33.76], [2.89, 8.95, 32.44], [4.42, 7.62, 31.0], [4.66, 7.6, 52.7], [6.81, 8.67, 52.67], [0.2, 0.77, 51.75], [8.47, 2.61, 50.41], [6.63, 1.69, 49.04], [7.55, 9.05, 47.65], [0.19, 0.77, 46.27], [1.11, 8.13, 44.89], [8.47, 7.21, 43.52], [7.55, 9.05, 42.14], [0.19, 0.77, 40.76], [8.47, 2.61, 39.39], [6.63, 1.69, 38.01], [7.55, 9.05, 36.63], [0.21, 0.7, 35.28], [8.48, 2.59, 34.02], [6.79, 1.63, 32.46], [8.14, 0.09, 30.99], [8.34, 0.24, 52.7], [1.29, 1.31, 52.67], [2.04, 6.29, 51.75], [1.11, 8.13, 50.41], [8.47, 7.21, 49.04], [0.19, 5.37, 47.65], [2.03, 6.29, 46.27], [2.95, 4.45, 44.89], [1.11, 3.53, 43.52], [0.19, 5.37, 42.14], [2.03, 6.29, 40.76], [1.11, 8.13, 39.39], [8.47, 7.21, 38.01], [0.19, 5.37, 36.63], [2.07, 6.23, 35.25], [1.1, 8.02, 33.9], [8.48, 7.23, 32.42], [8.83, 5.13, 31.05], [0.98, 5.76, 52.7], [3.13, 6.83, 52.67], [7.56, 4.45, 51.75], [6.63, 6.29, 50.41], [4.79, 5.37, 49.04], [5.71, 3.53, 47.65], [7.55, 4.45, 46.27], [8.47, 2.61, 44.89], [6.63, 1.69, 43.52], [5.71, 3.53, 42.14], [7.55, 4.45, 40.76], [6.63, 6.29, 39.39], [4.79, 5.37, 38.01], [5.71, 3.53, 36.63], [7.53, 4.5, 35.26], [6.63, 6.39, 33.85], [4.78, 5.48, 32.33], [6.66, 3.97, 31.62], [6.5, 3.92, 52.7], [8.65, 4.99, 52.67]], "largest_force_eV_per_A": 0.045}, "notes_on_the_results": {"warnings": ["Alone, the slab of Ge has rearranged, moving an atom of Ge by 1.2 Å, much as in the joined cell. Its bare levels are that slab's, and the work is measured against it."]}, "run_times": ["structure search with the learned potential PET-MAD and D3 (174 atoms): 401 s on 16 vCPUs (AMD EPYC).", "r²SCAN+rVV10 potentials and edges of a bulk crystal in our DFT code, 2 runs (2 to 7 atoms): 3 to 6 s each on 16 vCPUs (AMD EPYC, Intel Xeon).", "HSE06 band edges of a bulk crystal in our DFT code, 2 runs (2 to 7 atoms): 4 to 10 s each on 16 vCPUs (AMD EPYC).", "r²SCAN+rVV10 relaxation of a slab in our DFT code, 3 runs (84 to 174 atoms): 21 to 463 s each on 16 vCPUs (AMD EPYC, Intel Xeon).", "r²SCAN+rVV10 single point of a slab in our DFT code, 3 runs (84 to 174 atoms): 16 to 242 s each on 16 vCPUs (AMD EPYC, Intel Xeon)."]}